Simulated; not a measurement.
{"reaction": "Pt(CH3)2(cod) + Cl → Pt(cyclo[CH2CH2CHCHCH2CHCHCH])(CH3)2 + HCl", "what": "Abstraction in the gas: Cl takes H from C.", "abbreviations": {"cod": "1,5-cyclooctadiene, C8H12"}, "about": "One reaction of two uncharged molecules in the gas. The first is a precursor for atomic layer or chemical vapour deposition, a fragment of one or the product of its earlier exchanges, and the other a co-reactant, etchant, by-product or radical that it may meet. Such reactions run where doses overlap, and are only analogues of those on a surface. The reaction was listed by rule, so the same pair may react faster in another way, and its molecules may never have been made. Each is taken as a monomer, though some, such as BH3 and many of Al's, dimerise. Formulas show which atoms are joined, and no multiple bonds.", "method": {"program": "PySCF 2.15.1, in Gaussian basis sets with density fitting. Elements beyond Kr have scalar-relativistic core potentials, and lighter ones no relativity.", "search": "The learned potential OrbMol-v2 searched each molecule's shapes, conformers and spins. It sought the path from random guesses with the bonds half made, and by drawing the free molecules together, and followed each saddle down on both sides. Isomers of one complex are taken to interconvert freely.", "structures": "The lowest few forms of each molecule and the lowest path's saddles were relaxed in ωB97X-D3(BJ), in def2-TZVP with def2-SVP on C and H. So were that path's intermediates, and the reactants' complex and the deepest one where the potential binds them by over 34 kJ/mol, in one whole spin. That functional also gave the harmonic vibrations (by finite differences), the dipoles, the Mayer bond orders and the Hirshfeld charges, whose free atoms are spherical, spin-restricted Hartree–Fock ones.", "energies": "Single points on those structures in def2-TZVPD, with no counterpoise correction. ωB97M-V is the main method, and each molecule has the spin that is lowest in it. Open shells are unrestricted, and so is a singlet saddle, pair's complex or molecule with a partly filled d shell, where ωB97X-D3(BJ) finds that lower. Those states were tested for stability only in that functional, from which the others start. The d⁰ molecules of Cr, Ru and Os were tested too, unless a doubt says otherwise, but are taken as open shells only where all four functionals prefer that by 8 kJ/mol or more, since exact exchange favours it. Other singlet molecules are restricted and untested. r²SCAN has no exact exchange, and usually puts barriers too low. Spin–orbit coupling is left out, but for the levels of free O, OH and halogen atoms, which are from separate first-order PBE0 runs in our DFT code.", "thermal_terms": "Ideal gases at 1 bar, of rigid rotors with unscaled harmonic vibrations, each in one conformer. The entropy of modes under about 100 cm⁻¹ is damped by Grimme's formula. All the methods share these terms.", "rates": "Transition-state theory from the free reactants over each saddle, with Eckart's tunnelling. That is in series with their meeting, as hard spheres 5 Å across, and with the products' parting, by detailed balance with such a meeting (or for a single product, with its falling apart at kT/h). They're forward rates, in the limit of high pressure, with any complex in a steady state. An error of 10 kJ/mol changes one eightfold at 300 °C. The shared entropies' error can be tenfold too, and isn't in the spread."}, "known_errors": ["Against measurements on small molecules, ωB97M-V missed three of our five marks. Its reaction enthalpies are off by 7 kJ/mol on average (8%) in 27 cases with no transition metal, which passed, and by 20 (24%) in 14 with one, which missed. Its 16 rates of abstraction are off threefold on average, which passed. Its 12 other rates are off twentyfold, and their changes between like cases by 106%, which missed. The worst are its only two of transition metals: Ti(NMe2)4 with NH3 is ten million times too slow, for no known reason, and Fe(CO)4 with H2, which changes spin, 20,000 times too fast. Its 20 activation energies are off by 7 kJ/mol (42%), which missed. In that order CCSD(T), which lacks that Ti case, is off by 6%, 16%, elevenfold, eightfold and 21%. Four more cases have no calculated rate. Nearly all the rates are of silanes and germanes, and none is of Mo, W, Ru, Rh or Ir, nor of an exchange between centres, a silylation, an addition to an oxo or a transfer of O.", "In 47 random cases with a rate, most of them small, a separate search from other random starts gave one over ten times higher in 1 (2%), by 300,000 times, and over ten times lower in 2.", "DFT refines only the potential's lowest saddle for a stage, unless that fails. "], "molecules": {"Pt(CH3)2(cod)": {"spin": "singlet", "reacting_bonds": ["C–H 1.11 Å, order 0.94"], "charges_e": ["Pt +0.36", "C -0.07"], "dipole_D": 3.82, "symmetry_number": 2}, "Cl": {"spin": "doublet", "dipole_D": 0.0, "symmetry_number": 1}, "Pt(cyclo[CH2CH2CHCHCH2CHCHCH])(CH3)2": {"spin": "doublet", "charges_e": ["Pt +0.35"], "dipole_D": 3.62, "symmetry_number": 1}, "HCl": {"spin": "singlet", "reacting_bonds": ["Cl–H 1.28 Å, order 0.99"], "charges_e": ["Cl -0.13"], "dipole_D": 1.26, "symmetry_number": 1}}, "reaction_enthalpy_at_298_K_kJ_mol": {"ωB97M-V": -57.4, "PW6B95-D3(BJ)": -65.5, "PBE0-D3(BJ)": -64.5, "r²SCAN-D4": -77.4, "range": "20.0 kJ/mol, 30% of their mean size", "signs": "agree"}, "of_which_zero_point_kJ_mol": -19.3, "reaction_entropy_at_298_K_J_mol_K": 37.6, "ωB97M-V_reaction_free_energy_at_1_bar_kJ_mol": {"100 °C": -71.5, "200 °C": -75.4, "300 °C": -79.3, "400 °C": -83.3}, "paths": [{"whole_spin": "doublet", "tries": 80, "path": "The lowest found. A lower one may exist.", "stages": [{"no_barrier": "On the potential the free reactants can fall together into the products' complex with no barrier. ωB97X-D3(BJ) single points at 17 places on that approach, from +8 to -48 kJ/mol over those molecules in their lowest spins, show none over 4 kJ/mol, though one between two of them wouldn't show, and that functional and basis tend to bind more than ωB97M-V does."}], "lowest_complexes_found": [{"what": "the reactants' complex", "enthalpy_over_the_free_reactants_at_298_K_kJ_mol": {"ωB97M-V": -141.0, "PW6B95-D3(BJ)": -140.2, "PBE0-D3(BJ)": -140.3, "r²SCAN-D4": -153.0, "range": "12.8 kJ/mol, 9% of their mean size", "signs": "agree"}, "entropy_at_298_K_J_mol_K": -118.0, "parting": ["C–H 1.10 Å, order 0.92"], "forming": ["Cl–H 2.73 Å, order 0.00"], "other_bonds_between_the_two": ["Pt–Cl 2.46 Å, order 0.77"], "charge_on_the_first_reactants_atoms_e": 0.32, "spin_on_them": 0.71}]}], "rates": {"no_saddle": "The methods enter only by the reaction's free energy, so their agreement says nothing of the rate's error.", "°C": [100, 200, 300, 400], "log10_rate_constant_cm3_per_molecule_and_s": {"hard spheres": [-9.4, -9.4, -9.3, -9.3]}, "ωB97M-V_log10_chance_per_collision": [0.0, 0.0, 0.0, 0.0], "ωB97M-V_limited_at_300_°C_by": "the reactants' meeting, so this is only a ceiling, and the need to line up can make the real rate far lower"}, "run_times": ["search over shapes, conformers and spins, with the learned potential OrbMol-v2, 2 runs (28 to 29 atoms): 116 to 180 s each on 16 vCPUs (AMD EPYC).", "ωB97X-D3(BJ) relaxations and vibrations, and single points in four functionals, in PySCF, 2 runs (28 to 29 atoms): 2,460 to 5,615 s each on 8 vCPUs (AMD EPYC).", "ωB97X-D3(BJ) relaxations and vibrations, and single points in four functionals, in PySCF, 2 runs (1 to 2 atoms): 4 to 8 s each on 4 vCPUs (AMD EPYC).", "search over shapes, conformers and spins, with the learned potential OrbMol-v2 (2 atoms): 10 s on 4 vCPUs (AMD EPYC).", "search for a reaction's path, with the learned potential OrbMol-v2 (30 atoms): 1,783 s on 16 vCPUs (AMD EPYC).", "ωB97X-D3(BJ) single points along a path, in PySCF (30 atoms): 2,677 s on 16 vCPUs (AMD EPYC).", "ωB97X-D3(BJ) relaxation of a complex, its vibrations, and single points in four functionals, in PySCF (30 atoms): 5,980 s on 16 vCPUs (Intel Xeon)."]}